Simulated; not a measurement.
{"material": "R-3c AlF₃(10-14) on Cmc2₁ Sr₂Nb₂O₇(010)", "family": "junctions of semiconductors and insulators", "design": {"substrate": "Sr2Nb2O7", "film": "AlF3", "fit": 1}, "method": "One abrupt interface between two stoichiometric slabs in vacuum, at 0 K, with the film strained to the substrate. Indices are on the axes of each space group's standard setting. Each crystal was relaxed beforehand in r²SCAN+rVV10 in VASP. The learned potential PET-MAD ranked its faces and endings, and with D3 chose the arrangement, and but for magnetic metals and some other magnets set the film's thinning and inner displacements and each slab's far face, which DFT holds as they are. r²SCAN+rVV10 in our DFT code (PAW, 480 eV, dipole correction) relaxed up to 6 Å on each side of the interface, and the same atoms of each slab alone, for up to three pairs of endings. The values are those of the pair with the highest work of separation less the cost of its two cuts, which is the potential's less what the bare slabs gain in DFT. Band edges are those of the unstrained bulk crystals in HSE06, plus any spin–orbit shift from r²SCAN in VASP, lined up by the atoms' potentials in each slab's middle, and followed to the interface along any field there.", "check_against_measurements": {"summary": "The valence offsets were compared with published measurements on 103 pairs, whatever face was measured, and the conduction offsets on 40, many of them derived from measured gaps. They were 0.91 and 0.93 eV off (root mean square). Half of the valence offsets were within 0.38 eV, but 19 missed by over 1 eV, and the worst by 3.9 eV. Sorted afterwards, those with a face that is said to be made neutral by a partly filled plane, or with a warning of a field, did no better than predicting no change, and those with a gap of over 6 eV were about 1.2 eV off. The work and the dipole are unchecked. About a fifth of the library was added after this comparison: most of its magnets, ordered alloys and semimetals, every crystal of over 24 atoms, and those with Pr, Nd or a noble gas.", "properties": {"valence offset": {"bar": "missed, with a mean error in a change of 0.92 eV, against a bar of 0.35 and 1.76 for predicting no change", "least_change_taken_as_resolved": "0.95 eV"}, "conduction offset": {"bar": "missed, with a mean error in a change of 0.70 eV, against a bar of 0.35 and 1.42 for predicting no change", "least_change_taken_as_resolved": "0.95 eV"}}}, "known_limit": "Our DFT code often warns that a k-mesh, which is shifted off Γ, lacks the crystal's symmetry. For 107 bulk crystals with that warning, the HSE06 gaps were within 0.1 eV of VASP's. Its effect on the slabs is untested.", "warnings": ["Nothing tests how far the two crystals would react in time, or whether this interface could be grown. Other faces, endings or oxygen contents can give very different values."], "substrate": {"formula": "Sr2Nb2O7", "space_group": "Cmc2_1", "lattice_lengths_A": [3.961, 26.652, 5.713], "face": "(010)", "cells_in_the_ending": 1, "outer_planes_before_relaxing": "SrO, O at 0.4 Å, Nb at 1.4 Å, O at 1.7 Å", "on_the_relaxed_bare_face": "each element's outermost atom lies at a depth of 0.0 Å for O, 0.7 Å for Sr and 1.3 Å for Nb", "hse06_gap_eV": 4.05, "r2scan_rvv10_gap_without_spin_orbit_coupling_eV": 3.18, "spin_orbit_coupling_included": true, "bare_ionisation_energy_eV": 7.7, "bare_electron_affinity_eV": 3.64}, "film": {"formula": "AlF3", "space_group": "R-3c", "lattice_lengths_A": [4.795, 4.795, 12.48], "face": "(10-14)", "cells_in_the_ending": 1, "outer_planes_before_relaxing": "F₂, Al₂F₂ at 1.0 Å, F₂ at 2.0 Å, F₂ at 2.5 Å", "on_the_relaxed_bare_face": "each element's outermost atom lies at a depth of 0.0 Å for F and 1.5 Å for Al", "note": "The lattice lengths are the unstrained crystal's, and the bare levels the strained film's.", "hse06_gap_eV": 10.75, "r2scan_rvv10_gap_without_spin_orbit_coupling_eV": 9.22, "spin_orbit_coupling_included": false, "bare_ionisation_energy_eV": 14.29, "bare_electron_affinity_eV": 3.54}, "fit": "2 cells of AlF₃(10-14) on 3 of Sr₂Nb₂O₇(010), with [20-2-1] along [10-1], in 67.9 Å² and 260 atoms; the film is strained by +2.3% and −0.1% in the plane and −0.7% along its normal", "values": {"valence_offset_eV": -1.96, "conduction_offset_eV": 4.73, "work_of_separation_J_per_m2": 0.97, "shortest_distance_across_A": 1.95, "interface_dipole_eV": 4.63, "alignment": "straddling (type I), with the lower conduction edge in Sr₂Nb₂O₇ and the higher valence edge in Sr₂Nb₂O₇"}, "standard_errors": {"work_of_separation_J_per_m2": 0.01, "valence_offset_eV": 0.27, "conduction_offset_eV": 0.27, "interface_dipole_eV": 0.29, "shortest_distance_across_A": 0.01}, "definitions": {"valence_offset_eV": "The film's valence edge less the substrate's.", "conduction_offset_eV": "The film's conduction edge less the substrate's.", "work_of_separation_J_per_m2": "The energy to part the interface into two relaxed slabs, with the film still strained.", "shortest_distance_across_A": "The shortest distance between an atom of the substrate and one of the film.", "interface_dipole_eV": "How far joining raises the film's levels against the substrate's, from where a common vacuum level puts them.", "standard_errors": "Rough allowances for tied endings, a field in a slab, charge in r²SCAN's bands or a semimetal's gap on the k-mesh. They aren't statistical, and leave out the method's own error."}, "search": ["the learned potential PET-MAD, with D3's dispersion, relaxed 48 placings of 3 pairs of endings, and has a work of separation of 0.93 J/m² for this one", "Sr₂Nb₂O₇ ends, before relaxing and in one cell of its face, in SrO, O at 0.4 Å, Nb at 1.4 Å, O at 1.7 Å", "AlF₃ ends, before relaxing and in one cell of its face, in F₂, Al₂F₂ at 1.0 Å, F₂ at 2.0 Å, F₂ at 2.5 Å"], "other_endings": ["in the same DFT with AlF₃ ending in F, F at 0.5 Å, Al₂F₂ at 1.5 Å, F₂ at 2.5 Å (the cut goes through a plane of F₂, and leaves it partly filled, with F), which ranks 0.02 J/m² behind: valence offset −2.51 eV, conduction offset +4.18 eV, dipole +4.05 eV and work of separation 0.94 J/m², with a bare ionisation energy of 14.26 eV for AlF₃ and Al–O nearest across (its joined cell's furthest atom, of F, moved 2.76 Å; less sure, for a rearranged joined cell and a rearranged bare slab)", "in the same DFT with AlF₃ ending in F₂, Al₂F₂ at 1.5 Å, F₂ at 2.5 Å, F₂ at 3.0 Å, which ranks 0.52 J/m² behind: valence offset −4.17 eV, conduction offset +2.52 eV, dipole +2.42 eV and work of separation 0.45 J/m², with a bare ionisation energy of 14.29 eV for AlF₃ and Al–O nearest across (its joined cell's furthest atom, of F, moved 0.86 Å; less sure, for a rearranged bare slab)", "another pair of endings ties with the first, in this ranking or in the potential's alone, so its values could have come first"], "bonding": "shortest distance across 1.95 Å (Al–O, the film's atom first); contacts within 1.17 times their covalent radii and 0.7 Å of both atoms' shortest: Al–O 5.9 per nm² at 1.95–2.11 Å, F–Sr 8.8 per nm² at 2.25–2.59 Å", "structure": {"cell_A": [[3.961, 5.713, 0.0], [-7.922, 5.713, 0.0], [0.0, 0.0, 60.48]], "symbols": "O Sr O Nb O O O Nb Sr O O O O Sr Nb O O O Nb O Sr O O Sr O Nb O O O Nb Sr O O O O Sr Nb O O O Nb O Sr O O Sr O Nb O O O Nb Sr O O O O Sr Nb O O O Nb O Sr O O Sr O Nb O O O Nb Sr O O O O Sr Nb O O O Nb O Sr O O Sr O Nb O O O Nb Sr O O O O Sr Nb O O O Nb O Sr O O Sr O Nb O O O Nb Sr O O O O Sr Nb O O O Nb O Sr O F F Al Al F F F F F F Al Al F F F F F F Al Al F F F F F F Al Al F F F F F F Al Al F F F F F F Al Al F F F F F F Al Al F F F F F F Al Al F F F F F F Al Al F F F F F F Al Al F F F F F F Al Al F F F F F F Al Al F F F F F F Al Al F F F F F F Al Al F F F F F F Al Al F F F F F F Al Al F F F F", "substrate_atoms": 132, "positions_from_the_learned_potential_A": [[-3.96, 6.76, 7.55], [-1.98, 8.12, 8.24], [-3.96, 9.6, 7.93], [-3.96, 11.17, 8.82], [-1.98, 5.67, 9.2], [-3.96, 7.46, 10.23], [-3.96, 10.32, 10.77], [-3.95, 8.59, 11.68], [-1.98, 5.73, 11.84], [-1.98, 8.71, 11.92], [-3.96, 7.14, 13.02], [-3.96, 9.99, 13.44], [-1.98, 5.86, 14.54], [-1.98, 8.59, 14.61], [-3.96, 5.72, 14.79], [-3.96, 7.45, 15.7], [-3.96, 10.27, 16.21], [-1.98, 8.6, 17.26], [-3.96, 8.4, 17.56], [-3.96, 6.89, 18.57], [-5.94, 5.35, 18.73], [-3.96, 3.9, 18.98], [-1.98, 6.76, 20.82], [-3.96, 8.21, 21.06], [-1.98, 9.75, 21.22], [-5.94, 5.55, 22.23], [-3.96, 5.74, 22.53], [-1.98, 7.41, 23.58], [-5.94, 4.6, 24.09], [-1.98, 8.58, 25.0], [-0.0, 5.73, 25.18], [-3.96, 8.71, 25.26], [-1.98, 7.14, 26.35], [-1.98, 9.99, 26.77], [-0.02, 5.82, 27.96], [-3.92, 8.62, 27.98], [-2.01, 5.72, 28.06], [-2.01, 7.34, 29.24], [-5.72, 4.54, 29.5], [-0.01, 8.36, 30.74], [-2.02, 8.44, 31.07], [-2.25, 7.03, 32.21], [-4.05, 10.82, 32.22], [-1.85, 9.81, 32.34], [0.0, 1.04, 7.55], [-5.94, 8.12, 8.24], [0.0, 3.89, 7.93], [0.0, 5.46, 8.82], [-5.94, 5.67, 9.2], [0.0, 1.75, 10.23], [0.0, 4.61, 10.77], [0.01, 2.88, 11.68], [-5.94, 5.73, 11.84], [1.98, 2.99, 11.92], [0.0, 1.42, 13.02], [0.0, 4.28, 13.44], [-5.94, 5.86, 14.54], [1.98, 2.87, 14.61], [0.0, 0.01, 14.79], [0.0, 1.74, 15.7], [0.0, 4.56, 16.21], [1.98, 2.88, 17.26], [0.0, 2.69, 17.56], [0.0, 1.18, 18.57], [1.98, 5.35, 18.73], [-3.96, 9.61, 18.98], [-5.94, 6.76, 20.82], [0.0, 2.5, 21.06], [1.98, 4.04, 21.22], [1.98, 5.55, 22.23], [0.0, 0.03, 22.53], [-5.94, 7.41, 23.58], [1.98, 4.6, 24.09], [1.98, 2.86, 25.0], [-3.96, 5.73, 25.18], [0.0, 3.0, 25.26], [-5.94, 7.14, 26.35], [1.98, 4.28, 26.77], [-3.96, 5.95, 27.77], [-0.0, 2.84, 27.9], [-5.91, 5.75, 28.11], [-5.89, 7.5, 28.97], [1.98, 4.61, 29.58], [-3.96, 8.75, 30.62], [-6.0, 8.39, 30.93], [-5.93, 6.75, 31.53], [0.08, 5.67, 31.1], [1.59, 3.89, 32.36], [0.0, 6.76, 7.55], [-1.98, 2.41, 8.24], [-3.96, 3.89, 7.93], [-3.96, 5.46, 8.82], [1.98, 5.67, 9.2], [0.0, 7.46, 10.23], [-3.96, 4.61, 10.77], [-3.95, 2.88, 11.68], [1.99, 5.73, 11.84], [-1.98, 2.99, 11.92], [0.0, 7.14, 13.02], [-3.96, 4.28, 13.44], [1.98, 5.86, 14.54], [-1.98, 2.87, 14.61], [0.0, 5.72, 14.79], [0.0, 7.45, 15.7], [-3.96, 4.56, 16.21], [-1.98, 2.88, 17.26], [0.0, 8.4, 17.56], [0.0, 6.89, 18.57], [-1.98, 5.35, 18.73], [-0.0, 3.9, 18.98], [1.98, 6.76, 20.82], [0.0, 8.21, 21.06], [-1.98, 4.04, 21.22], [-1.98, 5.55, 22.23], [0.0, 5.74, 22.53], [-1.98, 1.7, 23.58], [-1.98, 4.6, 24.09], [-1.98, 2.86, 25.0], [-0.0, 0.02, 25.18], [-3.96, 3.0, 25.26], [1.98, 7.14, 26.35], [-1.98, 4.28, 26.77], [0.02, 0.12, 27.89], [-3.98, 2.88, 28.05], [2.01, 5.72, 28.12], [-2.02, 1.67, 29.12], [-2.26, 4.48, 29.38], [0.01, 2.86, 30.38], [-1.89, 2.75, 30.99], [-1.72, 1.49, 32.32], [-3.9, 5.36, 31.34], [-1.71, 4.3, 31.81], [0.7, 7.36, 52.92], [-2.24, 5.14, 52.93], [-1.68, 4.97, 51.4], [0.33, 7.81, 51.39], [-2.27, 3.27, 51.24], [-1.06, 6.66, 51.28], [-0.7, 9.01, 50.54], [-0.21, 4.41, 50.54], [-2.67, 5.33, 49.97], [0.98, 6.96, 49.96], [2.38, 6.49, 48.98], [0.38, 3.65, 48.99], [-2.18, 7.65, 48.95], [-0.99, 2.48, 48.98], [-0.59, 4.81, 48.01], [-4.12, 3.11, 48.01], [1.43, 6.86, 47.5], [-2.93, 5.71, 47.5], [-1.51, 5.18, 46.51], [0.47, 8.04, 46.5], [-2.12, 3.48, 46.48], [-0.91, 6.88, 46.51], [-4.45, 3.5, 45.52], [-0.1, 4.66, 45.51], [-2.45, 5.57, 45.01], [1.11, 7.25, 45.02], [2.53, 6.73, 44.03], [0.55, 3.87, 44.03], [-2.03, 7.88, 44.01], [-0.83, 2.71, 44.03], [-0.41, 5.04, 43.04], [-3.98, 3.35, 43.04], [1.6, 7.11, 42.54], [-2.77, 5.94, 42.54], [-1.35, 5.42, 41.55], [-3.33, 2.56, 41.55], [-1.95, 3.72, 41.53], [-0.74, 7.12, 41.56], [-4.29, 3.73, 40.56], [0.07, 4.89, 40.56], [-2.28, 5.8, 40.06], [1.27, 7.49, 40.07], [-1.27, 1.25, 39.08], [0.71, 4.11, 39.07], [-1.87, 8.12, 39.06], [-0.66, 2.95, 39.08], [-0.26, 5.28, 38.11], [-3.8, 3.57, 38.12], [-2.21, 1.64, 37.59], [-2.59, 6.18, 37.57], [-1.17, 5.65, 36.57], [-3.17, 2.82, 36.61], [-1.78, 3.96, 36.59], [-0.56, 7.35, 36.6], [-4.13, 4.08, 35.72], [0.31, 5.1, 35.7], [-2.12, 5.99, 35.03], [-2.54, 2.06, 35.07], [-1.06, 1.61, 34.2], [-3.05, 7.27, 34.12], [-1.65, 8.31, 34.41], [-0.54, 3.32, 34.12], [0.08, 5.75, 33.38], [-3.58, 3.74, 33.3], [-3.26, 10.22, 52.92], [-6.2, 8.0, 52.93], [-5.64, 7.83, 51.4], [-3.63, 10.66, 51.39], [-6.23, 6.12, 51.24], [-5.02, 9.51, 51.28], [3.26, 6.15, 50.54], [-4.17, 7.27, 50.54], [1.29, 2.47, 49.97], [-2.98, 9.82, 49.96], [-1.58, 9.35, 48.98], [-3.58, 6.51, 48.99], [1.78, 4.79, 48.95], [-4.95, 5.34, 48.98], [-4.55, 7.67, 48.01], [-0.16, 0.26, 48.01], [-2.53, 9.72, 47.5], [1.03, 2.86, 47.5], [-5.48, 8.04, 46.51], [-3.49, 10.9, 46.5], [-6.08, 6.34, 46.48], [-4.87, 9.74, 46.51], [-0.49, 0.64, 45.52], [-4.06, 7.51, 45.51], [1.52, 2.71, 45.01], [-2.85, 10.11, 45.02], [-1.43, 9.59, 44.03], [-3.41, 6.73, 44.03], [1.93, 5.03, 44.01], [-4.79, 5.57, 44.03], [-4.37, 7.9, 43.04], [-0.02, 0.49, 43.04], [-2.36, 9.97, 42.54], [1.19, 3.09, 42.54], [-5.31, 8.27, 41.55], [-7.29, 5.42, 41.55], [-5.91, 6.57, 41.53], [-4.71, 9.97, 41.56], [-0.33, 0.87, 40.56], [-3.89, 7.75, 40.56], [1.68, 2.95, 40.06], [-2.69, 10.34, 40.07], [-5.23, 4.11, 39.08], [-3.25, 6.96, 39.07], [2.09, 5.26, 39.06], [-4.62, 5.81, 39.08], [-4.23, 8.13, 38.1], [0.16, 0.68, 38.13], [-6.15, 4.49, 37.56], [1.37, 3.33, 37.58], [-5.16, 8.49, 36.58], [-7.14, 5.67, 36.59], [-5.78, 6.81, 36.58], [-4.49, 10.16, 36.55], [-0.26, 1.19, 35.8], [-3.76, 7.84, 35.67], [1.85, 3.17, 35.06], [-6.45, 4.94, 34.99], [-4.98, 4.24, 34.15], [0.92, 4.4, 34.11], [2.43, 5.5, 34.23], [-4.35, 6.01, 33.82], [-3.99, 8.52, 33.33], [0.48, 1.2, 33.52]], "relaxed_positions_A": [[-3.96, 6.76, 7.55], [-1.98, 8.12, 8.24], [-3.96, 9.6, 7.93], [-3.96, 11.17, 8.82], [-1.98, 5.67, 9.2], [-3.96, 7.46, 10.23], [-3.96, 10.32, 10.77], [-3.95, 8.59, 11.68], [-1.98, 5.73, 11.84], [-1.98, 8.71, 11.92], [-3.96, 7.14, 13.02], [-3.96, 9.99, 13.44], [-1.98, 5.86, 14.54], [-1.98, 8.59, 14.61], [-3.96, 5.72, 14.79], [-3.96, 7.45, 15.7], [-3.96, 10.27, 16.21], [-1.98, 8.6, 17.26], [-3.96, 8.4, 17.56], [-3.96, 6.89, 18.57], [-5.94, 5.35, 18.73], [-3.96, 3.9, 18.98], [-1.98, 6.76, 20.82], [-3.96, 8.21, 21.06], [-1.98, 9.75, 21.22], [-5.94, 5.55, 22.23], [-3.96, 5.74, 22.53], [-1.98, 7.41, 23.58], [-5.94, 4.6, 24.09], [-1.98, 8.58, 25.0], [0.0, 5.73, 25.18], [-3.96, 8.71, 25.26], [-1.98, 7.14, 26.35], [-1.98, 9.99, 26.77], [-0.02, 5.83, 27.94], [-3.93, 8.62, 27.99], [-2.01, 5.73, 28.06], [-2.01, 7.34, 29.23], [-5.73, 4.54, 29.5], [-0.01, 8.38, 30.73], [-2.02, 8.46, 31.06], [-2.24, 7.05, 32.2], [-4.03, 10.83, 32.25], [-1.84, 9.82, 32.33], [0.0, 1.04, 7.55], [-5.94, 8.12, 8.24], [0.0, 3.89, 7.93], [0.0, 5.46, 8.82], [-5.94, 5.67, 9.2], [0.0, 1.75, 10.23], [0.0, 4.61, 10.77], [0.01, 2.88, 11.68], [-5.94, 5.73, 11.84], [1.98, 2.99, 11.92], [0.0, 1.42, 13.02], [0.0, 4.28, 13.44], [-5.94, 5.86, 14.54], [1.98, 2.87, 14.61], [0.0, 0.01, 14.79], [0.0, 1.74, 15.7], [0.0, 4.56, 16.21], [1.98, 2.88, 17.26], [0.0, 2.69, 17.56], [0.0, 1.18, 18.57], [1.98, 5.35, 18.73], [-3.96, 9.61, 18.98], [-5.94, 6.76, 20.82], [0.0, 2.5, 21.06], [1.98, 4.04, 21.22], [1.98, 5.55, 22.23], [0.0, 0.03, 22.53], [-5.94, 7.41, 23.58], [1.98, 4.6, 24.09], [1.98, 2.86, 25.0], [-3.96, 5.73, 25.18], [0.0, 3.0, 25.26], [-5.94, 7.14, 26.35], [1.98, 4.28, 26.77], [-3.96, 5.95, 27.77], [-0.0, 2.84, 27.91], [-5.91, 5.76, 28.11], [-5.89, 7.49, 28.97], [1.96, 4.6, 29.57], [-3.96, 8.76, 30.62], [-6.0, 8.41, 30.93], [-5.92, 6.77, 31.54], [0.1, 5.72, 31.15], [1.59, 3.9, 32.37], [0.0, 6.76, 7.55], [-1.98, 2.41, 8.24], [-3.96, 3.89, 7.93], [-3.96, 5.46, 8.82], [1.98, 5.67, 9.2], [0.0, 7.46, 10.23], [-3.96, 4.61, 10.77], [-3.95, 2.88, 11.68], [1.99, 5.73, 11.84], [-1.98, 2.99, 11.92], [0.0, 7.14, 13.02], [-3.96, 4.28, 13.44], [1.98, 5.86, 14.54], [-1.98, 2.87, 14.61], [0.0, 5.72, 14.79], [0.0, 7.45, 15.7], [-3.96, 4.56, 16.21], [-1.98, 2.88, 17.26], [0.0, 8.4, 17.56], [0.0, 6.89, 18.57], [-1.98, 5.35, 18.73], [0.0, 3.9, 18.98], [1.98, 6.76, 20.82], [0.0, 8.21, 21.06], [-1.98, 4.04, 21.22], [-1.98, 5.55, 22.23], [0.0, 5.74, 22.53], [-1.98, 1.7, 23.58], [-1.98, 4.6, 24.09], [-1.98, 2.86, 25.0], [0.0, 0.02, 25.18], [-3.96, 3.0, 25.26], [1.98, 7.14, 26.35], [-1.98, 4.28, 26.77], [0.02, 0.13, 27.89], [-3.98, 2.89, 28.05], [2.0, 5.73, 28.11], [-2.02, 1.67, 29.12], [-2.25, 4.48, 29.38], [0.02, 2.85, 30.38], [-1.88, 2.77, 30.99], [-1.74, 1.5, 32.32], [-3.9, 5.38, 31.35], [-1.7, 4.31, 31.82], [0.7, 7.37, 52.92], [-2.24, 5.15, 52.93], [-1.68, 4.98, 51.39], [0.33, 7.81, 51.38], [-2.27, 3.27, 51.24], [-1.06, 6.66, 51.27], [-0.7, 9.01, 50.53], [-0.21, 4.42, 50.53], [-2.67, 5.34, 49.97], [0.98, 6.97, 49.96], [2.38, 6.5, 48.98], [0.38, 3.66, 48.98], [-2.18, 7.66, 48.94], [-0.99, 2.49, 48.97], [-0.59, 4.82, 48.01], [-4.12, 3.12, 48.0], [1.43, 6.87, 47.49], [-2.93, 5.72, 47.49], [-1.51, 5.19, 46.5], [0.47, 8.05, 46.5], [-2.12, 3.49, 46.48], [-0.91, 6.89, 46.51], [-4.45, 3.5, 45.51], [-0.1, 4.66, 45.51], [-2.45, 5.58, 45.01], [1.11, 7.26, 45.01], [2.53, 6.74, 44.02], [0.55, 3.88, 44.02], [-2.03, 7.89, 44.0], [-0.83, 2.72, 44.03], [-0.41, 5.05, 43.03], [-3.98, 3.35, 43.03], [1.6, 7.12, 42.53], [-2.77, 5.95, 42.54], [-1.35, 5.43, 41.55], [-3.33, 2.57, 41.55], [-1.95, 3.72, 41.53], [-0.74, 7.12, 41.55], [-4.29, 3.74, 40.56], [0.07, 4.9, 40.56], [-2.28, 5.81, 40.06], [1.27, 7.5, 40.06], [-1.27, 1.26, 39.07], [0.71, 4.12, 39.07], [-1.87, 8.13, 39.05], [-0.66, 2.96, 39.08], [-0.27, 5.28, 38.1], [-3.8, 3.58, 38.11], [-2.2, 1.64, 37.58], [-2.59, 6.19, 37.57], [-1.17, 5.66, 36.58], [-3.16, 2.83, 36.61], [-1.78, 3.97, 36.59], [-0.56, 7.36, 36.6], [-4.13, 4.08, 35.72], [0.31, 5.11, 35.71], [-2.12, 6.0, 35.04], [-2.55, 2.07, 35.07], [-1.07, 1.63, 34.2], [-3.04, 7.28, 34.13], [-1.63, 8.31, 34.4], [-0.54, 3.34, 34.12], [0.07, 5.76, 33.4], [-3.58, 3.75, 33.29], [-3.26, 10.23, 52.92], [-6.2, 8.01, 52.93], [-5.64, 7.83, 51.39], [-3.63, 10.67, 51.38], [-6.23, 6.13, 51.24], [-5.02, 9.52, 51.27], [3.26, 6.16, 50.53], [-4.17, 7.28, 50.53], [1.29, 2.48, 49.97], [-2.98, 9.82, 49.96], [-1.58, 9.36, 48.98], [-3.58, 6.52, 48.98], [1.78, 4.8, 48.94], [-4.95, 5.35, 48.97], [-4.55, 7.68, 48.01], [-0.16, 0.27, 48.0], [-2.53, 9.73, 47.49], [1.03, 2.86, 47.49], [-5.48, 8.05, 46.5], [-3.49, 10.9, 46.5], [-6.08, 6.34, 46.48], [-4.87, 9.75, 46.51], [-0.49, 0.65, 45.51], [-4.06, 7.52, 45.51], [1.52, 2.72, 45.01], [-2.85, 10.12, 45.01], [-1.43, 9.59, 44.02], [-3.41, 6.74, 44.02], [1.93, 5.03, 44.0], [-4.79, 5.58, 44.03], [-4.37, 7.91, 43.03], [-0.02, 0.5, 43.03], [-2.36, 9.98, 42.53], [1.19, 3.09, 42.54], [-5.31, 8.28, 41.55], [-7.29, 5.43, 41.55], [-5.91, 6.58, 41.53], [-4.71, 9.98, 41.55], [-0.33, 0.88, 40.56], [-3.89, 7.76, 40.56], [1.68, 2.95, 40.06], [-2.69, 10.35, 40.06], [-5.23, 4.11, 39.07], [-3.25, 6.97, 39.07], [2.09, 5.27, 39.05], [-4.62, 5.81, 39.08], [-4.23, 8.14, 38.09], [0.16, 0.69, 38.12], [-6.15, 4.5, 37.55], [1.37, 3.34, 37.57], [-5.16, 8.5, 36.58], [-7.14, 5.68, 36.59], [-5.79, 6.82, 36.57], [-4.49, 10.17, 36.54], [-0.26, 1.2, 35.78], [-3.76, 7.85, 35.67], [1.84, 3.18, 35.07], [-6.44, 4.95, 34.98], [-4.97, 4.24, 34.15], [0.92, 4.42, 34.13], [2.42, 5.52, 34.22], [-4.33, 6.01, 33.82], [-3.98, 8.52, 33.32], [0.47, 1.23, 33.51]], "largest_force_eV_per_A": 0.067}, "run_times": ["structure search with the learned potential PET-MAD and D3 (260 atoms): 1,599 s on 16 vCPUs (AMD EPYC).", "r²SCAN+rVV10 potentials and edges of a bulk crystal in our DFT code, 2 runs (8 to 22 atoms): 8 to 9 s each on 16 vCPUs (AMD EPYC).", "HSE06 band edges of a bulk crystal in our DFT code (22 atoms): 18 s on 60 vCPUs (AMD EPYC).", "HSE06 band edges of a bulk crystal in our DFT code (8 atoms): 10 s on 16 vCPUs (Intel Xeon).", "r²SCAN+rVV10 relaxation of a slab in our DFT code, 8 runs (128 to 260 atoms): 55 to 1,881 s each on 16 vCPUs (AMD EPYC).", "r²SCAN+rVV10 single point of a slab in our DFT code, 7 runs (128 to 260 atoms): 36 to 401 s each on 16 vCPUs (AMD EPYC)."]}